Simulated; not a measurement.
{"material": "F-43m ZnTe(110) on I-42d AgGaS₂(101)", "family": "junctions of semiconductors and insulators", "design": {"substrate": "AgGaS2", "film": "ZnTe", "fit": 1}, "method": "One abrupt interface between two stoichiometric slabs in vacuum, at 0 K, with the film strained to the substrate. Indices are on the axes of each space group's standard setting. Each crystal was relaxed beforehand in r²SCAN+rVV10 in VASP. The learned potential PET-MAD ranked its faces and endings, and with D3 chose the arrangement, and but for magnetic metals and some other magnets set the film's thinning and inner displacements and each slab's far face, which DFT holds as they are. r²SCAN+rVV10 in our DFT code (PAW, 480 eV, dipole correction) relaxed up to 6 Å on each side of the interface, and the same atoms of each slab alone, for up to three pairs of endings. The values are those of the pair with the highest work of separation less the cost of its two cuts, which is the potential's less what the bare slabs gain in DFT. Band edges are those of the unstrained bulk crystals in HSE06, plus any spin–orbit shift from r²SCAN in VASP, lined up by the atoms' potentials in each slab's middle, and followed to the interface along any field there.", "check_against_measurements": {"summary": "The valence offsets were compared with published measurements on 103 pairs, whatever face was measured, and the conduction offsets on 40, many of them derived from measured gaps. They were 0.91 and 0.93 eV off (root mean square). Half of the valence offsets were within 0.38 eV, but 19 missed by over 1 eV, and the worst by 3.9 eV. Sorted afterwards, those with a face that is said to be made neutral by a partly filled plane, or with a warning of a field, did no better than predicting no change, and those with a gap of over 6 eV were about 1.2 eV off. The work and the dipole are unchecked. About a fifth of the library was added after this comparison: most of its magnets, ordered alloys and semimetals, every crystal of over 24 atoms, and those with Pr, Nd or a noble gas.", "properties": {"valence offset": {"bar": "missed, with a mean error in a change of 0.92 eV, against a bar of 0.35 and 1.76 for predicting no change", "least_change_taken_as_resolved": "0.95 eV"}, "conduction offset": {"bar": "missed, with a mean error in a change of 0.70 eV, against a bar of 0.35 and 1.42 for predicting no change", "least_change_taken_as_resolved": "0.95 eV"}}}, "known_limit": "Our DFT code often warns that a k-mesh, which is shifted off Γ, lacks the crystal's symmetry. For 107 bulk crystals with that warning, the HSE06 gaps were within 0.1 eV of VASP's. Its effect on the slabs is untested.", "warnings": ["Nothing tests how far the two crystals would react in time, or whether this interface could be grown. Other faces, endings or oxygen contents can give very different values."], "substrate": {"formula": "AgGaS2", "space_group": "I-42d", "lattice_lengths_A": [5.735, 5.735, 10.313], "face": "(101)", "cells_in_the_ending": 1, "outer_planes_before_relaxing": "Ag, S at 0.6 Å, Ag at 1.3 Å, S at 2.1 Å", "on_the_relaxed_bare_face": "each element's outermost atom lies at a depth of 0.0 Å for S, 0.4 Å for Ag and 2.0 Å for Ga", "hse06_gap_eV": 2.27, "r2scan_rvv10_gap_without_spin_orbit_coupling_eV": 1.56, "spin_orbit_coupling_included": true, "bare_ionisation_energy_eV": 6.22, "bare_electron_affinity_eV": 3.95}, "film": {"formula": "ZnTe", "space_group": "F-43m", "lattice_lengths_A": [6.085, 6.085, 6.085], "face": "(110)", "cells_in_the_ending": 1, "outer_planes_before_relaxing": "ZnTe, ZnTe at 2.2 Å", "on_the_relaxed_bare_face": "each element's outermost atom lies at a depth of 0.0 Å for Te and 0.7 Å for Zn", "note": "The lattice lengths are the unstrained crystal's, and the bare levels the strained film's.", "hse06_gap_eV": 2.03, "r2scan_rvv10_gap_without_spin_orbit_coupling_eV": 1.83, "spin_orbit_coupling_included": true, "bare_ionisation_energy_eV": 5.36, "bare_electron_affinity_eV": 3.33}, "fit": "4 cells of ZnTe(110) on 3 of AgGaS₂(101), with [1-11] along [1-3-1], in 101.5 Å² and 192 atoms; the film is strained by −0.1% and −3.0% in the plane and +1.5% along its normal", "values": {"valence_offset_eV": 0.64, "conduction_offset_eV": 0.4, "work_of_separation_J_per_m2": 0.59, "shortest_distance_across_A": 2.32, "interface_dipole_eV": -0.22, "alignment": "staggered (type II), with the lower conduction edge in AgGaS₂ and the higher valence edge in ZnTe"}, "standard_errors": {}, "definitions": {"valence_offset_eV": "The film's valence edge less the substrate's.", "conduction_offset_eV": "The film's conduction edge less the substrate's.", "work_of_separation_J_per_m2": "The energy to part the interface into two relaxed slabs, with the film still strained.", "shortest_distance_across_A": "The shortest distance between an atom of the substrate and one of the film.", "interface_dipole_eV": "How far joining raises the film's levels against the substrate's, from where a common vacuum level puts them."}, "search": ["the learned potential PET-MAD, with D3's dispersion, relaxed 32 placings of 2 pairs of endings, and has a work of separation of 0.62 J/m² for this one", "AgGaS₂ ends, before relaxing and in one cell of its face, in Ag, S at 0.6 Å, Ag at 1.3 Å, S at 2.1 Å", "ZnTe ends, before relaxing and in one cell of its face, in ZnTe, ZnTe at 2.2 Å"], "other_endings": ["in the same DFT with AgGaS₂ ending in S, Ga at 0.4 Å, S at 1.1 Å, Ga at 1.7 Å, which ranks 0.12 J/m² behind: valence offset +0.47 eV, conduction offset +0.23 eV, dipole −0.75 eV and work of separation 0.48 J/m², with a bare ionisation energy of 6.58 eV for AgGaS₂ and Zn–S nearest across (its joined cell's furthest atom, of Zn, moved 0.55 Å)"], "bonding": "shortest distance across 2.32 Å (Zn–S, the film's atom first); contacts within 1.17 times their covalent radii and 0.7 Å of both atoms' shortest: Zn–S 3.0 per nm² at 2.32–2.41 Å, Te–Ag 6.9 per nm² at 2.65–3.05 Å, Zn–Ag 2.0 per nm² at 2.99–3.02 Å", "structure": {"cell_A": [[8.602, 5.9, 0.0], [-8.602, 5.9, 0.0], [0.0, 0.0, 57.6]], "symbols": "S Ga S Ga S Ag S Ag S Ga S Ga S Ag S Ag S Ga S Ga S Ag S Ag S Ga S Ga S Ag S Ag S Ga S Ga S Ag S Ag S Ga S Ga S Ag S Ag S Ga S Ga S Ag S Ag S Ga S Ga S Ag S Ag S Ga S Ga S Ag S Ag S Ga S Ga S Ag S Ag S Ga S Ga S Ag S Ag S Ga S Ga S Ag S Ag S Ga S Ga S Ag S Ag S Ga S Ga S Ag S Ag S Ga S Ga S Ag S Ag Zn Te Zn Te Zn Te Zn Te Zn Te Zn Te Zn Te Zn Te Zn Te Zn Te Zn Te Zn Te Zn Te Zn Te Zn Te Zn Te Zn Te Zn Te Zn Te Zn Te Zn Te Zn Te Zn Te Zn Te Zn Te Zn Te Zn Te Zn Te Zn Te Zn Te Zn Te Zn Te Zn Te Zn Te Zn Te Zn Te", "substrate_atoms": 120, "positions_from_the_learned_potential_A": [[1.52, 9.31, 7.13], [-6.08, 5.06, 8.14], [-1.28, 7.06, 7.92], [0.01, 8.76, 8.69], [-4.18, 4.71, 9.25], [2.99, 6.72, 9.96], [1.19, 8.38, 10.63], [-5.74, 4.29, 11.23], [-1.43, 6.23, 12.08], [-0.0, 7.95, 12.52], [-4.08, 3.87, 13.14], [-0.0, 11.59, 13.77], [1.43, 7.41, 14.21], [2.87, 9.34, 15.02], [-7.39, 5.26, 15.65], [-0.0, 7.09, 16.28], [-4.3, 3.12, 17.09], [-0.0, 10.73, 17.53], [1.65, 6.66, 18.16], [2.87, 8.48, 18.78], [1.43, 10.2, 19.22], [-0.0, 6.23, 20.04], [-1.65, 8.05, 20.66], [-0.0, 9.87, 21.29], [1.43, 5.9, 22.1], [2.87, 7.62, 22.54], [1.65, 9.44, 23.17], [-5.73, 5.37, 23.79], [-1.43, 7.08, 24.23], [-0.0, 9.01, 25.05], [-4.52, 4.94, 25.67], [3.01, 6.68, 26.39], [1.47, 8.6, 27.09], [-5.7, 4.43, 27.55], [-1.24, 6.3, 28.14], [-0.0, 8.11, 28.77], [-4.32, 3.87, 29.3], [-2.88, 5.88, 29.93], [0.91, 7.71, 30.79], [2.37, 9.73, 30.9], [4.38, 3.41, 7.13], [5.39, 5.06, 8.14], [1.59, 1.16, 7.92], [2.87, 2.86, 8.69], [-1.31, 10.61, 9.25], [-2.74, 6.72, 9.96], [-4.54, 8.38, 10.63], [5.73, 4.29, 11.23], [-7.17, 6.23, 12.08], [2.87, 2.05, 12.52], [-1.22, 9.77, 13.14], [2.87, 5.69, 13.77], [-4.3, 7.41, 14.21], [-2.87, 9.34, 15.02], [4.08, 5.26, 15.65], [-5.73, 7.09, 16.28], [-1.43, 9.02, 17.09], [2.87, 4.83, 17.53], [-4.08, 6.66, 18.16], [-2.87, 8.48, 18.78], [4.3, 4.3, 19.22], [-5.73, 6.23, 20.04], [1.22, 2.15, 20.66], [2.87, 3.97, 21.29], [-4.3, 5.9, 22.1], [-2.87, 7.62, 22.54], [4.52, 3.54, 23.17], [5.73, 5.37, 23.79], [1.43, 1.18, 24.23], [2.87, 3.11, 25.05], [6.95, 4.94, 25.67], [-2.89, 6.78, 26.28], [-4.29, 8.7, 27.1], [5.74, 4.51, 27.56], [-6.91, 6.29, 28.14], [2.84, 2.27, 28.77], [-1.28, 9.96, 29.14], [-8.34, 5.9, 30.16], [-4.54, 7.73, 30.61], [-3.02, 9.58, 30.86], [-1.35, 3.41, 7.13], [-0.34, 5.06, 8.14], [4.46, 7.06, 7.92], [-2.86, 2.86, 8.69], [1.55, 4.71, 9.25], [0.13, 0.82, 9.96], [-1.68, 2.48, 10.63], [-0.01, 4.29, 11.23], [4.3, 6.23, 12.08], [-2.87, 2.05, 12.52], [1.65, 3.87, 13.14], [-2.87, 5.69, 13.77], [-1.43, 1.51, 14.21], [-0.0, 3.44, 15.02], [-1.65, 5.26, 15.65], [5.73, 7.09, 16.28], [1.43, 3.12, 17.09], [-2.87, 4.83, 17.53], [7.39, 6.66, 18.16], [-0.0, 2.58, 18.78], [-1.43, 4.3, 19.22], [5.73, 6.23, 20.04], [4.08, 8.05, 20.66], [-2.87, 3.97, 21.29], [7.17, 5.9, 22.1], [-0.0, 1.72, 22.54], [-1.22, 3.54, 23.17], [-0.0, 5.37, 23.79], [4.3, 7.08, 24.23], [-2.87, 3.11, 25.05], [1.22, 4.94, 25.67], [0.0, 0.86, 26.31], [-1.49, 2.75, 27.12], [-0.02, 4.45, 27.51], [4.54, 6.27, 28.42], [-2.77, 2.18, 28.96], [1.42, 4.0, 29.18], [2.74, 5.99, 30.18], [-1.28, 2.0, 30.66], [-0.59, 4.39, 31.05], [3.76, 6.43, 49.74], [-6.99, 5.23, 50.47], [1.61, 9.87, 48.16], [3.76, 8.36, 48.04], [-4.84, 6.89, 45.86], [-6.99, 5.39, 45.92], [1.62, 9.85, 43.72], [3.77, 8.36, 43.72], [3.77, 6.9, 41.53], [-6.99, 5.41, 41.53], [1.62, 9.85, 39.35], [3.77, 8.36, 39.35], [3.77, 6.95, 37.14], [-7.01, 5.43, 37.19], [1.53, 9.96, 34.96], [3.74, 8.52, 34.98], [3.64, 6.54, 33.36], [-7.11, 5.57, 32.79], [-0.54, 0.53, 49.74], [-2.69, 5.23, 50.47], [-2.69, 3.97, 48.16], [-0.54, 2.46, 48.04], [-0.53, 6.89, 45.86], [-2.68, 5.39, 45.92], [-2.68, 3.95, 43.72], [-0.53, 2.46, 43.72], [-0.53, 1.0, 41.53], [-2.68, 5.41, 41.53], [-2.68, 3.95, 39.35], [-0.53, 2.46, 39.35], [-0.57, 1.0, 37.17], [-2.66, 5.4, 37.17], [-2.61, 4.03, 34.93], [-0.57, 2.44, 34.97], [-0.85, 1.04, 32.75], [-2.59, 5.54, 32.77], [-0.54, 6.43, 49.74], [5.91, 5.23, 50.47], [-2.69, 9.87, 48.16], [-0.54, 8.36, 48.04], [-0.53, 0.99, 45.86], [5.92, 5.39, 45.92], [-2.68, 9.85, 43.72], [-0.53, 8.36, 43.72], [-0.53, 6.9, 41.53], [5.92, 5.41, 41.53], [-2.68, 9.85, 39.35], [-0.53, 8.36, 39.35], [-0.51, 6.92, 37.14], [5.89, 5.41, 37.19], [-2.67, 9.75, 35.1], [-0.48, 8.33, 34.92], [-0.27, 6.87, 32.69], [5.81, 5.29, 32.96], [-4.84, 6.43, 49.74], [1.61, 5.23, 50.47], [1.61, 3.97, 48.16], [-4.84, 8.36, 48.04], [3.77, 6.89, 45.86], [1.62, 5.39, 45.92], [1.62, 3.95, 43.72], [-4.84, 8.36, 43.72], [-4.84, 6.9, 41.53], [1.62, 5.41, 41.53], [1.62, 3.95, 39.35], [-4.84, 8.36, 39.35], [-4.83, 6.85, 37.21], [1.63, 5.42, 37.19], [1.65, 3.82, 35.14], [-4.8, 8.27, 35.02], [-4.91, 6.94, 32.75], [1.65, 5.04, 32.85]], "relaxed_positions_A": [[1.52, 9.31, 7.13], [-6.08, 5.06, 8.14], [-1.28, 7.06, 7.92], [0.01, 8.76, 8.69], [-4.18, 4.71, 9.25], [2.99, 6.72, 9.96], [1.19, 8.38, 10.63], [-5.74, 4.29, 11.23], [-1.43, 6.23, 12.08], [0.0, 7.95, 12.52], [-4.08, 3.87, 13.14], [0.0, 11.59, 13.77], [1.43, 7.41, 14.21], [2.87, 9.34, 15.02], [-7.39, 5.26, 15.65], [0.0, 7.09, 16.28], [-4.3, 3.12, 17.09], [0.0, 10.73, 17.53], [1.65, 6.66, 18.16], [2.87, 8.48, 18.78], [1.43, 10.2, 19.22], [0.0, 6.23, 20.04], [-1.65, 8.05, 20.66], [0.0, 9.87, 21.29], [1.43, 5.9, 22.1], [2.87, 7.62, 22.54], [1.65, 9.44, 23.17], [-5.73, 5.37, 23.79], [-1.43, 7.08, 24.23], [0.0, 9.01, 25.05], [-4.52, 4.94, 25.67], [3.01, 6.67, 26.4], [1.48, 8.6, 27.09], [-5.7, 4.42, 27.55], [-1.22, 6.29, 28.13], [0.01, 8.11, 28.78], [-4.33, 3.87, 29.3], [-2.86, 5.88, 29.92], [0.92, 7.7, 30.8], [2.35, 9.75, 30.91], [4.38, 3.41, 7.13], [5.39, 5.06, 8.14], [1.59, 1.16, 7.92], [2.87, 2.86, 8.69], [-1.31, 10.61, 9.25], [-2.74, 6.72, 9.96], [-4.54, 8.38, 10.63], [5.73, 4.29, 11.23], [-7.17, 6.23, 12.08], [2.87, 2.05, 12.52], [-1.22, 9.77, 13.14], [2.87, 5.69, 13.77], [-4.3, 7.41, 14.21], [-2.87, 9.34, 15.02], [4.08, 5.26, 15.65], [-5.73, 7.09, 16.28], [-1.43, 9.02, 17.09], [2.87, 4.83, 17.53], [-4.08, 6.66, 18.16], [-2.87, 8.48, 18.78], [4.3, 4.3, 19.22], [-5.73, 6.23, 20.04], [1.22, 2.15, 20.66], [2.87, 3.97, 21.29], [-4.3, 5.9, 22.1], [-2.87, 7.62, 22.54], [4.52, 3.54, 23.17], [5.73, 5.37, 23.79], [1.43, 1.18, 24.23], [2.87, 3.11, 25.05], [6.95, 4.94, 25.67], [-2.89, 6.77, 26.28], [-4.3, 8.7, 27.1], [5.74, 4.5, 27.56], [-6.91, 6.28, 28.15], [2.84, 2.26, 28.78], [-1.29, 9.95, 29.13], [-8.36, 5.88, 30.17], [-4.51, 7.72, 30.6], [-3.04, 9.6, 30.88], [-1.35, 3.41, 7.13], [-0.34, 5.06, 8.14], [4.46, 7.06, 7.92], [-2.86, 2.86, 8.69], [1.55, 4.71, 9.25], [0.13, 0.82, 9.96], [-1.68, 2.48, 10.63], [-0.01, 4.29, 11.23], [4.3, 6.23, 12.08], [-2.87, 2.05, 12.52], [1.65, 3.87, 13.14], [-2.87, 5.69, 13.77], [-1.43, 1.51, 14.21], [0.0, 3.44, 15.02], [-1.65, 5.26, 15.65], [5.73, 7.09, 16.28], [1.43, 3.12, 17.09], [-2.87, 4.83, 17.53], [7.39, 6.66, 18.16], [0.0, 2.58, 18.78], [-1.43, 4.3, 19.22], [5.73, 6.23, 20.04], [4.08, 8.05, 20.66], [-2.87, 3.97, 21.29], [7.17, 5.9, 22.1], [0.0, 1.72, 22.54], [-1.22, 3.54, 23.17], [0.0, 5.37, 23.79], [4.3, 7.08, 24.23], [-2.87, 3.11, 25.05], [1.22, 4.94, 25.67], [0.01, 0.86, 26.32], [-1.49, 2.75, 27.12], [-0.01, 4.44, 27.51], [4.55, 6.26, 28.42], [-2.76, 2.18, 28.96], [1.42, 3.99, 29.19], [2.74, 6.0, 30.16], [-1.27, 2.0, 30.65], [-0.6, 4.4, 31.01], [3.76, 6.43, 49.75], [-6.99, 5.23, 50.49], [1.62, 9.87, 48.18], [3.77, 8.36, 48.06], [-4.83, 6.89, 45.88], [-6.98, 5.39, 45.94], [1.62, 9.85, 43.74], [3.77, 8.36, 43.74], [3.77, 6.9, 41.55], [-6.98, 5.41, 41.55], [1.62, 9.85, 39.37], [3.77, 8.36, 39.37], [3.77, 6.96, 37.14], [-7.01, 5.42, 37.2], [1.52, 9.97, 34.96], [3.74, 8.52, 34.98], [3.62, 6.55, 33.36], [-7.11, 5.59, 32.79], [-0.54, 0.53, 49.75], [-2.69, 5.23, 50.49], [-2.69, 3.97, 48.18], [-0.54, 2.46, 48.06], [-0.53, 6.89, 45.88], [-2.68, 5.39, 45.94], [-2.68, 3.95, 43.74], [-0.53, 2.46, 43.74], [-0.53, 1.0, 41.55], [-2.68, 5.41, 41.55], [-2.68, 3.95, 39.37], [-0.53, 2.46, 39.37], [-0.57, 1.0, 37.19], [-2.66, 5.4, 37.18], [-2.61, 4.04, 34.93], [-0.57, 2.44, 34.99], [-0.86, 1.07, 32.76], [-2.59, 5.53, 32.77], [-0.54, 6.43, 49.75], [5.92, 5.23, 50.49], [-2.69, 9.87, 48.18], [-0.54, 8.36, 48.06], [-0.53, 0.99, 45.88], [5.92, 5.39, 45.94], [-2.68, 9.85, 43.74], [-0.53, 8.36, 43.74], [-0.53, 6.9, 41.55], [5.92, 5.41, 41.55], [-2.68, 9.85, 39.37], [-0.53, 8.36, 39.37], [-0.51, 6.92, 37.15], [5.89, 5.41, 37.21], [-2.67, 9.75, 35.11], [-0.48, 8.33, 34.92], [-0.26, 6.84, 32.72], [5.81, 5.3, 32.97], [-4.84, 6.43, 49.75], [1.61, 5.23, 50.49], [1.62, 3.97, 48.18], [-4.84, 8.36, 48.06], [3.77, 6.89, 45.88], [1.62, 5.39, 45.94], [1.62, 3.95, 43.74], [-4.83, 8.36, 43.74], [-4.83, 6.9, 41.55], [1.62, 5.41, 41.55], [1.62, 3.95, 39.37], [-4.83, 8.36, 39.37], [-4.82, 6.85, 37.22], [1.64, 5.43, 37.21], [1.65, 3.83, 35.15], [-4.81, 8.27, 35.04], [-4.89, 6.95, 32.75], [1.66, 5.01, 32.84]], "largest_force_eV_per_A": 0.016}, "run_times": ["structure search with the learned potential PET-MAD and D3 (192 atoms): 214 s on 16 vCPUs (Intel Xeon).", "r²SCAN+rVV10 potentials and edges of a bulk crystal in our DFT code, 2 runs (2 to 8 atoms): 4 to 6 s each on 16 vCPUs (AMD EPYC).", "HSE06 band edges of a bulk crystal in our DFT code, 2 runs (2 to 8 atoms): 11 to 26 s each on 16 vCPUs (AMD EPYC, Intel Xeon).", "r²SCAN+rVV10 relaxation of a slab in our DFT code, 5 runs (72 to 192 atoms): 53 to 489 s each on 16 vCPUs (AMD EPYC, Intel Xeon).", "r²SCAN+rVV10 single point of a slab in our DFT code, 5 runs (72 to 192 atoms): 29 to 202 s each on 16 vCPUs (AMD EPYC)."]}